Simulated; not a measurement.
{"property": "cleavage with guests", "host": "Al2O3", "host_structure": "corundum-type", "plane": "(0 1 -1 2)", "guest": "Sc on Al sites", "coverage": "2.05 per nm², which is 1 in 2 of the plane's own cells", "series": ["The cleavage of corundum-type Al2O3 on (0 1 -1 2), with guests on Al sites, 1 in 2 cells", "The cleavage of corundum-type Al2O3 on (0 1 -1 2), with Sc on Al sites"], "definition": "The guests lie in an ordered sheet at the cut. The work of separation is the energy to part the crystal at a cut, per unit area, and so is the sum of the two new faces' energies. The rigid one moves the two sides apart with no atom relaxed, and the traction is its slope with the opening. The relaxed work's change for each guest is the guest's energy on the new face less that in the crystal, which is the segregation energy in Rice and Wang's theory of embrittlement. A negative one weakens the crystal. The number of guests is fixed, as in a fast fracture, and every cell is neutral. The relaxed work takes them from their lowest form in the crystal to their lowest on a face, and the rigid one parts the crystal as it has relaxed around them. The rigid values are those of one cut. The cut one layer further along, or one that leaves the guests on the other half, can be weaker. Other defects of the same atoms in the crystal, such as an interstitial guest beside a vacancy, weren't searched, and may be lower. The z axis is the plane's normal, so a slab's upper face is (0 1 -1 2).", "method": "r²SCAN in VASP 6.6.1 (a patched build), on 60 sites that are 10.4 Å thick, in a cell of 6.99 × 6.99 Å at 94°, with about 12.5 Å of vacuum once they're apart. The learned potential PET-MAD ranked the plane's cuts, of which r²SCAN's lowest was taken, and searched the clean faces for a reconstruction in this cell. It then relaxed the guest from the faces' outermost Al sites, and from each sort of Al site in the crystal, in 50 relaxations. r²SCAN relaxed the lowest forms, and every value and structure here is DFT's. In the crystal the plane's lattice and the cell's lean were held, and its height relaxed on the coarser mesh, so the traction at no opening isn't quite zero. Moments were tried with the guest in the crystal and on a face. Proposed forms in which a layer peels off were left out, since in a metastable crystal they begin another phase. So were clean faces on which the search's heat or hard shakes had put an atom on another element's site, or sunk one metal below another, which takes diffusion. The slab's middle, with 20 of its atoms, was held as in the crystal. The rest was relaxed on 4 k-points, and the energy is on 15 k-points, with Gaussian smearing of 0.07 eV and, where its faces differ, a dipole correction. A relaxation had that only if the slab has a gap and its two vacuum levels differ by over 1 eV. The closed cell has the same points in the plane, and its cut was opened by lengthening its third vector, with fewer points along that as it opens. All values are from plane waves to 600 eV and the PAW datasets Al, O_GW_new and Sc_sv_GW. Stresses were corrected for the basis's Pulay stress. Moments, parallel on each face, were tried on the atoms that lose bonds, in the rigid cut and in any low slab with a gap under 0.6 eV. A magnetic state is given if it's over 4 meV lower, so where moments are just setting in, a traction can be too high by a few per cent of the peak. PBEsol and r²SCAN+rVV10 repeated the key energies, and the traction at r²SCAN's peak, as single points on its structures, strained to their own lattices, but for r²SCAN+rVV10, which is on r²SCAN's. HSE06 repeated the relaxed work on the unstrained structures and 8 k-points, with r²SCAN's change to the finer mesh added. The other functionals had the starting moments of r²SCAN's magnetic states, and tried no others. Bader's charges are from critic2. Neighbours are listed out to 2.26 Å, or to 1.22 times the nearest one's distance if that is more, and gaps are those on the k-mesh. There is no spin–orbit coupling, zero-point motion or temperature.", "known_errors": "Values of this sort haven't been checked against measurements. In a few tests, a finer k-mesh, a thicker slab or single points in a second code, our DFT code, moved a guest's change in the relaxed work by about 0.01 eV, or under 1% of its cell's work. A harder search of 9 random cases moved none by over 0.01 eV. Those forms are included, but a face, or a guest on a site, may have a lower one too. The changes in the rigid work and the traction depend far more on the guest's form, and on how it lies to the cut: with N in AlN, two equally low forms give the first as 0.0 and −1.0 eV. ", "doubts": ["Some of these results are doubtful; see the notes after them."], "change_in_the_relaxed_work_eV_per_guest": {"r2SCAN": -1.01, "PBEsol": -0.91, "r2SCAN+rVV10": -1.02, "HSE06": -0.93}, "agreement_on_that_change": "The methods agree on the sign. They span 0.11 eV, or 11% of their mean size.", "change_in_the_relaxed_work_percent": {"r2SCAN": -8.5, "PBEsol": -8.1, "r2SCAN+rVV10": -7.6, "HSE06": -8.4}, "change_in_the_rigid_work_eV_per_guest": {"r2SCAN": -0.88, "PBEsol": -0.78, "r2SCAN+rVV10": -0.88}, "change_in_the_peak_traction_percent": {"r2SCAN": -6.2, "PBEsol": -5.6, "r2SCAN+rVV10": -5.9}, "agreement_on_the_traction's_change": "The methods agree on the sign. They span 0.6 percentage points, or 10% of their mean size.", "relaxed_work_of_separation_J_per_m2": {"with_guests": {"r2SCAN": 3.6, "PBEsol": 3.38, "r2SCAN+rVV10": 4.06, "HSE06": 3.33}, "clean": {"r2SCAN": 3.94, "PBEsol": 3.68, "r2SCAN+rVV10": 4.4, "HSE06": 3.64}}, "peak_traction_GPa": {"with_guests": {"r2SCAN": 40.4, "PBEsol": 37.9, "r2SCAN+rVV10": 41.7}, "clean": {"r2SCAN": 43.1, "PBEsol": 40.2, "r2SCAN+rVV10": 44.4}}, "cut": {"bonds_broken_in_the_cell": "8 Al–O of 1.86 Å", "outermost_atoms": "4 O on both faces", "gap_between_its_atomic_planes_ang": 1.35}, "perfect_crystal_r2SCAN": {"space_group": "R-3c (167)", "conventional_cell_to_which_the_indices_refer": {"a_ang": 4.755, "c_ang": 12.986, "gamma": 120.0}, "gap_eV": 7.19, "atoms": [{"element": "O", "neighbours_ang": "2 Al at 1.855, 2 Al at 1.967", "bader_charge_e": -1.68}, {"element": "Al", "neighbours_ang": "3 O at 1.855, 3 O at 1.967", "bader_charge_e": 2.52}]}, "guest_in_the_crystal_r2SCAN": {"distance_from_the_cut's_middle_ang": 1.0, "neighbours_ang": "3 O at 1.976, 2 O at 2.119, 1 O at 2.140", "bader_charge_e": 2.07, "expansion_along_the_normal_ang": 0.1, "gap_eV": 6.35, "starts_on_the_coarser_mesh": [{"start": "one of the search's", "ended": "as the one given"}, {"start": "a shake of the best", "energy_eV": 0.0}], "structure": {"cell_ang": [[4.755, -5.126, 0.0], [4.755, 5.126, 0.0], [-2.378, -1.492, 10.53]], "atoms_ang": ["O -1.637 6.349 0.704", "O -0.707 3.770 0.694", "Al 2.412 -0.574 1.072", "Al 0.008 7.085 1.075", "O 0.926 5.647 1.775", "O 1.447 3.090 1.774", "Al 2.383 1.656 2.481", "Al -0.013 9.335 2.504", "O 3.099 5.001 2.858", "O 4.037 2.396 2.869", "O 0.728 4.128 4.193", "O 1.647 1.565 4.183", "Al 4.757 -2.788 4.550", "Al 2.372 4.907 4.556", "O 3.296 3.459 5.263", "O 3.832 0.885 5.249", "Al 4.748 -0.551 5.977", "Al 2.378 7.141 5.961", "O 5.491 2.789 6.323", "O 6.396 0.235 6.321", "O 3.154 1.893 7.642", "O 3.991 -0.648 7.672", "Al 7.127 -4.986 8.031", "Al 4.788 2.704 8.029", "O 5.677 1.273 8.777", "O 6.126 -1.211 8.674", "Al 4.779 4.929 9.496", "O 7.859 0.557 9.847", "O 8.937 -1.950 9.873", "O 3.116 6.318 0.673", "O 3.965 3.735 0.828", "Al 7.099 -0.576 1.068", "Al 4.761 7.108 1.040", "O 5.675 5.648 1.751", "O 6.217 3.090 1.752", "Al 7.141 1.649 2.486", "Al 4.758 9.325 2.492", "O 7.862 4.977 2.833", "O 8.783 2.420 2.834", "O 5.483 4.132 4.191", "O 6.406 1.575 4.190", "Al 9.511 -2.791 4.558", "Al 7.130 4.903 4.548", "O 8.054 3.455 5.253", "O 8.588 0.896 5.269", "Al 9.502 -0.553 5.979", "Al 7.137 7.131 5.968", "O 10.237 2.782 6.325", "O 11.153 0.220 6.319", "O 7.847 1.923 7.683", "O 8.763 -0.662 7.694", "Al 11.886 -4.951 8.026", "Al 9.479 2.700 8.021", "O 10.383 1.220 8.705", "O 10.995 -1.307 8.744", "Al 11.886 -2.754 9.500", "Al 9.500 4.934 9.479", "O 12.614 0.499 9.877", "O 13.558 -2.016 9.849", "Sc 7.129 -2.668 9.554"]}}, "guest_on_a_face_r2SCAN": {"face": "upper", "height_over_the_host's_outermost_atom_ang": -0.12, "neighbours_ang": "1 O at 1.910, 1 O at 1.954, 1 O at 2.096, 1 O at 2.177, 1 O at 2.220", "bader_charge_e": 2.07, "slab_gap_eV": 4.29, "ionisation_energy_of_the_highest_filled_level_which_may_be_a_surface_state_eV": {"upper_face": 5.67, "lower_face": 6.58}, "starts_on_the_coarser_mesh": [{"start": "one of the search's", "ended": "as the one given"}, {"start": "a shake of the best", "energy_eV": 0.0}], "structure": {"cell_ang": [[4.755, -5.126, 0.0], [4.755, 5.126, 0.0], [0.0, 0.0, 21.6]], "atoms_ang": ["O -1.614 6.248 6.291", "O -0.764 3.685 6.291", "Al 2.516 -0.546 6.701", "Al -0.138 7.142 6.701", "O 0.931 5.665 7.218", "O 1.447 3.102 7.218", "Al 2.359 1.657 7.986", "Al 0.019 9.346 7.987", "O 3.111 4.961 8.423", "O 4.022 2.399 8.422", "O 0.728 4.131 9.728", "O 1.649 1.568 9.728", "Al 4.755 -2.787 10.085", "Al 2.378 4.902 10.085", "O 3.299 3.456 10.793", "O 3.834 0.893 10.793", "Al 4.755 -0.554 11.501", "Al 2.378 7.135 11.501", "O 5.484 2.780 11.858", "O 6.405 0.217 11.858", "O 3.106 1.932 13.216", "O 4.000 -0.615 13.150", "Al 7.121 -4.962 13.600", "Al 4.755 2.687 13.599", "O 5.677 1.269 14.364", "O 6.158 -1.244 14.314", "Al 4.629 4.911 14.862", "O 7.882 0.650 15.290", "O 8.882 -1.849 15.411", "O 3.141 6.248 6.291", "O 3.992 3.685 6.291", "Al 7.271 -0.547 6.701", "Al 4.618 7.142 6.701", "O 5.686 5.665 7.218", "O 6.203 3.102 7.218", "Al 7.115 1.657 7.987", "Al 4.774 9.346 7.986", "O 7.867 4.962 8.422", "O 8.778 2.398 8.422", "O 5.484 4.131 9.728", "O 6.405 1.568 9.728", "Al 9.511 -2.787 10.085", "Al 7.133 4.902 10.085", "O 8.054 3.456 10.793", "O 8.590 0.893 10.793", "Al 9.511 -0.554 11.501", "Al 7.133 7.135 11.501", "O 10.239 2.780 11.858", "O 11.160 0.217 11.858", "O 7.880 1.929 13.152", "O 8.760 -0.654 13.172", "Al 11.868 -4.985 13.584", "Al 9.547 2.670 13.581", "O 10.403 1.190 14.330", "O 10.995 -1.318 14.326", "Al 12.030 -2.787 14.863", "Al 9.404 4.866 14.840", "O 12.689 0.544 15.376", "O 13.555 -1.955 15.287", "Sc 7.211 -2.768 15.295"]}}, "clean_slab_r2SCAN": {"slab_gap_eV": 4.82, "ionisation_energy_of_the_highest_filled_level_which_may_be_a_surface_state_eV": 6.54, "largest_move_from_the_crystal's_sites_ang": 0.17}, "rigid_opening_with_guests_r2SCAN": {"columns": ["opening_ang", "energy_J_per_m2", "traction_GPa", "gap_eV"], "rows": ["0 | 0.0 | 0.04 | 6.35", "0.25 | 0.566 | 36.5 | 5.98", "0.4 | 1.152 | 40.4 | 5.74", "0.45 | 1.354 | 40.2 | 5.66", "0.65 | 2.121 | 35.8 | 5.37", "0.9 | 2.91 | 27.3 | 4.72", "1.4 | 3.89 | 13.3 | 3.77", "2.2 | 4.498 | 3.84 | 3.13", "apart | 4.734 | – | 3.13"]}, "rigid_opening_clean_r2SCAN": {"columns": ["opening_ang", "energy_J_per_m2", "traction_GPa", "gap_eV"], "rows": ["0 | 0.0 | -0.03 | 7.19", "0.25 | 0.601 | 38.8 | 6.73", "0.4 | 1.225 | 43.1 | 6.26", "0.45 | 1.44 | 42.9 | 6.1", "0.65 | 2.259 | 38.2 | 5.46", "0.9 | 3.101 | 29.1 | 4.77", "1.4 | 4.142 | 14.0 | 3.81", "2.2 | 4.78 | 4.02 | 3.18", "apart | 5.023 | – | 3.42"]}, "notes_on_the_results": {"doubts": ["The clean slab's relaxation reaches its held middle, whose bonds changed by up to 2.1% and whose forces reach 0.5 eV/Å. So a thicker slab may give a lower work."]}, "run_times": ["r²SCAN relaxation of the crystal, in VASP (10 atoms): 215 s on 32 vCPUs (Intel Xeon).", "a search of cuts and their faces on the learned potential PET-MAD (30 atoms): 221 s on 16 vCPUs (AMD EPYC).", "r²SCAN relaxation of a slab, in VASP (30 atoms): 1,059 s on 16 vCPUs (Intel Xeon).", "r²SCAN relaxation of a slab, from a shake, in VASP (30 atoms): 565 s on 16 vCPUs (AMD EPYC).", "a search of faces in a wider cell on the learned potential PET-MAD (60 atoms): 406 s on 16 vCPUs (Intel Xeon).", "r²SCAN relaxation of a slab, in VASP, 2 runs (60 atoms): 320 to 609 s each on 32 vCPUs (AMD EPYC, Intel Xeon).", "r²SCAN relaxation of a slab, from a shake, in VASP, 2 runs (60 atoms): 1,078 to 2,102 s each on 32 vCPUs (AMD EPYC).", "a search of a guest's sites on the learned potential PET-MAD (60 atoms): 340 s on 16 vCPUs (AMD EPYC).", "r²SCAN single point of the closed cell, in VASP, 5 runs (60 atoms): 110 to 743 s each on 32 vCPUs (AMD EPYC, Intel Xeon).", "r²SCAN single point of a slab, in VASP, 6 runs (60 atoms): 356 to 2,186 s each on 32 vCPUs (AMD EPYC, Intel Xeon).", "r²SCAN single point of a partly opened cut, in VASP, 14 runs (60 atoms): 324 to 647 s each on 32 vCPUs (AMD EPYC, Intel Xeon).", "PBEsol relaxation of the crystal, in VASP (10 atoms): 32 s on 32 vCPUs (AMD EPYC).", "PBEsol single point of the closed cell, in VASP, 2 runs (60 atoms): 317 to 325 s each on 32 vCPUs (AMD EPYC, Intel Xeon).", "PBEsol single point of a slab, in VASP, 4 runs (60 atoms): 357 to 476 s each on 32 vCPUs (AMD EPYC, Intel Xeon).", "PBEsol single point of a partly opened cut, in VASP, 2 runs (60 atoms): 355 to 384 s each on 32 vCPUs (AMD EPYC).", "r²SCAN+rVV10 single point of the closed cell, in VASP, 2 runs (60 atoms): 525 to 760 s each on 32 vCPUs (AMD EPYC, Intel Xeon).", "r²SCAN+rVV10 single point of a slab, in VASP, 4 runs (60 atoms): 544 to 944 s each on 32 vCPUs (AMD EPYC, Intel Xeon).", "r²SCAN+rVV10 single point of a partly opened cut, in VASP, 2 runs (60 atoms): 694 to 859 s each on 32 vCPUs (AMD EPYC).", "HSE06 single point of the closed cell, in VASP, 2 runs (60 atoms): 3,946 to 5,089 s each on 32 vCPUs (AMD EPYC, Intel Xeon).", "HSE06 single point of a slab, in VASP, 2 runs (60 atoms): 3,462 to 9,202 s each on 32 vCPUs (AMD EPYC).", "r²SCAN trial of moments, in VASP, 2 runs (60 atoms): 473 to 758 s each on 32 vCPUs (AMD EPYC).", "r²SCAN relaxation of the crystal with its guest, in VASP (60 atoms): 1,005 s on 32 vCPUs (Intel Xeon).", "r²SCAN relaxation of the crystal with its guest, from a shake, in VASP (60 atoms): 1,207 s on 32 vCPUs (AMD EPYC)."]}